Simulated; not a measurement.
{"material": "Fm-3m ZrO₂(110) on P2₁/m HfS₃(001)", "family": "junctions of semiconductors and insulators", "design": {"substrate": "HfS3", "film": "ZrO2 Fm-3m", "fit": 1}, "method": "One abrupt interface between two stoichiometric slabs in vacuum, at 0 K, with the film strained to the substrate. Indices are on the axes of each space group's standard setting. Each crystal was relaxed beforehand in r²SCAN+rVV10 in VASP. The learned potential PET-MAD ranked its faces and endings, and with D3 chose the arrangement, and but for magnetic metals and some other magnets set the film's thinning and inner displacements and each slab's far face, which DFT holds as they are. r²SCAN+rVV10 in our DFT code (PAW, 480 eV, dipole correction) relaxed up to 6 Å on each side of the interface, and the same atoms of each slab alone, for up to three pairs of endings. The values are those of the pair with the highest work of separation less the cost of its two cuts, which is the potential's less what the bare slabs gain in DFT. Band edges are those of the unstrained bulk crystals in HSE06, plus any spin–orbit shift from r²SCAN in VASP, lined up by the atoms' potentials in each slab's middle, and followed to the interface along any field there.", "check_against_measurements": {"summary": "The valence offsets were compared with published measurements on 103 pairs, whatever face was measured, and the conduction offsets on 40, many of them derived from measured gaps. They were 0.91 and 0.93 eV off (root mean square). Half of the valence offsets were within 0.38 eV, but 19 missed by over 1 eV, and the worst by 3.9 eV. Sorted afterwards, those with a face that is said to be made neutral by a partly filled plane, or with a warning of a field, did no better than predicting no change, and those with a gap of over 6 eV were about 1.2 eV off. The work and the dipole are unchecked. About a fifth of the library was added after this comparison: most of its magnets, ordered alloys and semimetals, every crystal of over 24 atoms, and those with Pr, Nd or a noble gas.", "properties": {"valence offset": {"bar": "missed, with a mean error in a change of 0.92 eV, against a bar of 0.35 and 1.76 for predicting no change", "least_change_taken_as_resolved": "0.95 eV"}, "conduction offset": {"bar": "missed, with a mean error in a change of 0.70 eV, against a bar of 0.35 and 1.42 for predicting no change", "least_change_taken_as_resolved": "0.95 eV"}}}, "known_limit": "Our DFT code often warns that a k-mesh, which is shifted off Γ, lacks the crystal's symmetry. For 107 bulk crystals with that warning, the HSE06 gaps were within 0.1 eV of VASP's. Its effect on the slabs is untested.", "warnings": ["Nothing tests how far the two crystals would react in time, or whether this interface could be grown. Other faces, endings or oxygen contents can give very different values."], "substrate": {"formula": "HfS3", "space_group": "P2_1/m", "lattice_lengths_A": [5.096, 3.591, 8.996], "face": "(001)", "cells_in_the_ending": 1, "outer_planes_before_relaxing": "S₂, Hf at 1.6 Å, S at 2.5 Å", "on_the_relaxed_bare_face": "each element's outermost atom lies at a depth of 0.0 Å for S and 1.6 Å for Hf", "hse06_gap_eV": 1.94, "r2scan_rvv10_gap_without_spin_orbit_coupling_eV": 1.41, "spin_orbit_coupling_included": true, "bare_ionisation_energy_eV": 6.54, "bare_electron_affinity_eV": 4.61}, "film": {"formula": "ZrO2", "space_group": "Fm-3m", "lattice_lengths_A": [5.081, 5.081, 5.081], "face": "(110)", "cells_in_the_ending": 1, "outer_planes_before_relaxing": "ZrO₂, ZrO₂ at 1.8 Å", "on_the_relaxed_bare_face": "each element's outermost atom lies at a depth of 0.0 Å for O and 0.3 Å for Zr", "note": "The lattice lengths are the unstrained crystal's, and the bare levels the strained film's.", "hse06_gap_eV": 5.0, "r2scan_rvv10_gap_without_spin_orbit_coupling_eV": 3.89, "spin_orbit_coupling_included": true, "bare_ionisation_energy_eV": 6.57, "bare_electron_affinity_eV": 1.57}, "fit": "1 cell of ZrO₂(110) on 1 of HfS₃(001), with [1-10] along [010], in 18.3 Å² and 57 atoms; the film is strained by +0.3% and −0.1% in the plane and +0.1% along its normal", "values": {"valence_offset_eV": 0.59, "conduction_offset_eV": 3.65, "work_of_separation_J_per_m2": 0.6, "shortest_distance_across_A": 2.92, "interface_dipole_eV": 0.62, "alignment": "staggered (type II), with the lower conduction edge in HfS₃ and the higher valence edge in ZrO₂"}, "standard_errors": {}, "definitions": {"valence_offset_eV": "The film's valence edge less the substrate's.", "conduction_offset_eV": "The film's conduction edge less the substrate's.", "work_of_separation_J_per_m2": "The energy to part the interface into two relaxed slabs, with the film still strained.", "shortest_distance_across_A": "The shortest distance between an atom of the substrate and one of the film.", "interface_dipole_eV": "How far joining raises the film's levels against the substrate's, from where a common vacuum level puts them."}, "search": ["the learned potential PET-MAD, with D3's dispersion, relaxed 32 placings, and has a work of separation of 0.81 J/m² for this one", "HfS₃ ends, before relaxing and in one cell of its face, in S₂, Hf at 1.6 Å, S at 2.5 Å", "ZrO₂ ends, before relaxing and in one cell of its face, in ZrO₂, ZrO₂ at 1.8 Å"], "other_endings": [], "bonding": "shortest distance across 2.92 Å (Zr–S, the film's atom first); contacts within 1.17 times their covalent radii and 0.7 Å of both atoms' shortest: Zr–S 5.5 per nm² at 2.92 Å", "structure": {"cell_A": [[3.591, 0.0, 0.0], [0.0, 5.096, 0.0], [0.0, 0.0, 57.6]], "symbols": "S S Hf S S Hf S S S S Hf S S Hf S S S S Hf S S Hf S S Zr O O Zr O O Zr O O Zr O O Zr O O Zr O O Zr O O Zr O O Zr O O Zr O O Zr O O", "substrate_atoms": 24, "positions_from_the_learned_potential_A": [[0.9, 4.94, 6.61], [0.89, 1.92, 6.62], [2.69, 0.88, 8.17], [2.69, 3.43, 9.07], [0.9, 0.87, 10.02], [0.9, 3.42, 10.92], [2.69, 2.38, 12.46], [2.69, 4.45, 12.48], [0.9, 1.02, 15.52], [0.9, 3.1, 15.54], [2.69, 2.05, 17.08], [2.69, 4.6, 17.98], [0.9, 2.05, 18.93], [0.9, 4.6, 19.84], [2.69, 3.56, 21.38], [2.69, 0.54, 21.4], [0.9, 2.2, 24.44], [0.9, 4.28, 24.45], [2.69, 3.23, 26.0], [2.7, 0.68, 26.9], [0.9, 3.23, 27.85], [0.9, 0.68, 28.74], [2.7, 4.74, 30.26], [2.7, 1.71, 30.31], [2.7, 1.95, 50.72], [0.9, 0.73, 50.99], [0.9, 3.18, 50.99], [0.9, 4.5, 49.34], [2.7, 3.23, 49.15], [2.7, 0.66, 49.15], [2.7, 1.95, 47.28], [0.9, 0.68, 47.36], [0.9, 3.22, 47.36], [0.9, 4.5, 45.57], [2.7, 3.22, 45.57], [2.7, 0.68, 45.57], [2.7, 1.95, 43.77], [0.9, 0.68, 43.77], [0.9, 3.22, 43.77], [0.9, 4.5, 41.97], [2.7, 3.22, 41.97], [2.7, 0.68, 41.97], [2.7, 1.95, 40.18], [0.9, 0.68, 40.18], [0.9, 3.22, 40.18], [0.9, 4.5, 38.38], [2.7, 3.22, 38.38], [2.7, 0.68, 38.38], [2.69, 1.92, 36.65], [0.91, 0.41, 36.55], [0.9, 2.94, 36.64], [0.91, 4.66, 34.54], [2.7, 3.49, 34.75], [2.7, 0.92, 34.77], [2.7, 2.14, 33.16], [0.9, 0.81, 32.95], [0.9, 3.26, 32.91]], "relaxed_positions_A": [[0.9, 4.94, 6.61], [0.89, 1.92, 6.62], [2.69, 0.88, 8.17], [2.69, 3.43, 9.07], [0.9, 0.87, 10.02], [0.9, 3.42, 10.92], [2.69, 2.38, 12.46], [2.69, 4.45, 12.48], [0.9, 1.02, 15.52], [0.9, 3.1, 15.54], [2.69, 2.05, 17.08], [2.69, 4.6, 17.98], [0.9, 2.05, 18.93], [0.9, 4.6, 19.84], [2.69, 3.56, 21.38], [2.69, 0.54, 21.4], [0.9, 2.2, 24.44], [0.9, 4.28, 24.45], [2.69, 3.23, 26.0], [2.69, 0.68, 26.9], [0.9, 3.23, 27.85], [0.9, 0.67, 28.76], [2.69, 4.73, 30.29], [2.69, 1.71, 30.32], [2.7, 1.95, 50.75], [0.9, 0.73, 51.01], [0.9, 3.17, 51.01], [0.91, 4.49, 49.36], [2.7, 3.23, 49.18], [2.7, 0.66, 49.18], [2.7, 1.95, 47.31], [0.9, 0.68, 47.39], [0.9, 3.22, 47.38], [0.9, 4.49, 45.6], [2.7, 3.22, 45.6], [2.7, 0.67, 45.6], [2.7, 1.95, 43.8], [0.9, 0.67, 43.8], [0.9, 3.22, 43.8], [0.9, 4.49, 42.0], [2.7, 3.22, 42.0], [2.7, 0.67, 42.0], [2.7, 1.95, 40.2], [0.9, 0.67, 40.2], [0.9, 3.22, 40.2], [0.9, 4.49, 38.4], [2.7, 3.22, 38.4], [2.7, 0.67, 38.4], [2.7, 1.91, 36.69], [0.9, 0.4, 36.56], [0.9, 2.94, 36.65], [0.9, 4.68, 34.56], [2.7, 3.5, 34.78], [2.7, 0.93, 34.78], [2.7, 2.17, 33.2], [0.9, 0.85, 32.95], [0.9, 3.3, 32.92]], "largest_force_eV_per_A": 0.031}, "run_times": ["structure search with the learned potential PET-MAD and D3 (57 atoms): 94 s on 16 vCPUs (Intel Xeon).", "r²SCAN+rVV10 potentials and edges of a bulk crystal in our DFT code, 2 runs (3 to 8 atoms): 3 to 7 s each on 16 vCPUs (AMD EPYC, Intel Xeon).", "HSE06 band edges of a bulk crystal in our DFT code, 2 runs (3 to 8 atoms): 7 to 13 s each on 16 vCPUs (Intel Xeon).", "r²SCAN+rVV10 relaxation of a slab in our DFT code, 3 runs (24 to 57 atoms): 43 to 284 s each on 16 vCPUs (Intel Xeon).", "r²SCAN+rVV10 single point of a slab in our DFT code, 3 runs (24 to 57 atoms): 20 to 81 s each on 16 vCPUs (Intel Xeon)."]}